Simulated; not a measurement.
{"title": "Diffusion of Ga through Ti₃SiC₂, as an interstitial", "series": ["Ga in conducting carbides, between the sites", "Guests in Ti₃SiC₂, between the sites"], "method": "Plane-wave PAW DFT in our DFT code, in a neutral periodic cell of the ideal crystal, of fixed size, at 0 K, with no zero-point energy or spin–orbit coupling. The learned potential PET-OMat-S 1.0 proposed starting structures, and gives none of the values. r²SCAN relaxed them with quicker settings: a 2×2×2 k-mesh, a smearing of 0.2 eV, coarser grids, larger cores for a host's late metals, and plane waves that fade out around 390 eV. r²SCAN's energies are single points at those structures, on a 6×6×4 mesh (interpolated from a coarser one) with that cutoff at 390 eV and a search for lower electronic and magnetic states, and are extrapolated from a smearing of 0.1 eV to none. PBEsol, RPBE and optB86b-vdW gave single points on the coarse mesh, with spin only where r²SCAN has moments and with those structures stretched to each one's own lattice, and take r²SCAN's correction for the mesh.", "search": "The potential found 31 forms and tried 163 paths between them. r²SCAN then made 24 relaxations, screened the saddles that could matter by single points, and made 27 climbing-image elastic bands, from bent starts. No saddle's vibrations were calculated. The search lets the guest push out a host atom that stays near, but adds no other defect to the ideal crystal. This is diffusion through the perfect lattice, while in a real film grain boundaries are often much faster.", "definitions": "The migration barrier is the highest saddle of the lowest path found on which the guest can travel without end, over the defect's lowest form. The highest saddle over the guest's own element is the solution energy plus the barrier. The guest comes from orthorhombic (α) Ga. The host's formation energy takes its carbon from diamond. A relaxation volume is by how much the defect would swell the crystal at a fixed shape (which the bulk modulus also assumes), and directions are on the conventional cell's three axes.", "known_errors": "Interstitials' barriers in compounds haven't been checked against measurements. In tests, a final mesh 1.6 times as dense moved 9 barriers by 0.01 eV on average (0.4% of their size, and 0.03 eV at most), and 21 vacancies' formation energies by 0.03 eV on average (1.4% of their size, and 0.13 eV at most). Cells of twice the size moved 14 barriers by 0.09 eV on average (3.0% of their size, and 0.39 eV at most), and 12 vacancies' formation energies by 0.07 eV on average (2.3% of their size, and 0.29 eV at most). VASP in our DFT code's place moved 7 barriers by 0.01 eV on average (0.3% of their size, and 0.02 eV at most), and 4 vacancies' formation energies by 0.01 eV on average (0.3% of their size, and 0.02 eV at most). The search can miss a lower path or form. Of 53 routes that a test searched again, twice as hard and with other potentials, 4 ended with a saddle or a resting form over 0.1 eV lower, and 2 with one that much higher, by up to 23% of the barrier. ", "host": {"name": "Ti₃SiC₂", "structure": "layered MAX phase", "space_group": "P6_3/mmc (194)", "r²SCAN lattice constants, Å": [3.067, 3.067, 17.681], "r²SCAN bulk modulus, GPa": 193, "supercell": "192 sites, at least 12.27 Å from their images", "formation energy, eV per atom": {"r²SCAN": -0.97, "PBEsol": -0.93, "RPBE": -0.86, "optB86b-vdW": -0.93}, "r²SCAN mean Bader charges, e": {"Ti": 1.62, "Si": -1.04, "C": -1.92}}, "values": {"migration barrier, eV": {"r²SCAN": 0.24, "PBEsol": 0.22, "RPBE": 0.3, "optB86b-vdW": 0.25}, "solution energy, eV": {"r²SCAN": 1.06, "PBEsol": 1.1, "RPBE": 1.14, "optB86b-vdW": 1.26}, "highest saddle over the guest's own element, eV": {"r²SCAN": 1.3, "PBEsol": 1.32, "RPBE": 1.44, "optB86b-vdW": 1.51}, "directions": "That barrier is for travel within the (0 0 1) plane or any equivalent.", "migration barrier in all three dimensions (an upper bound), eV": {"r²SCAN": 8.87, "PBEsol": 8.74, "RPBE": 8.49, "optB86b-vdW": 8.47}, "agreement": "r²SCAN, PBEsol, RPBE and optB86b-vdW put the migration barrier from 0.22 to 0.30 eV, a spread of 33% of r²SCAN's value."}, "rates": {"about": "Each is log₁₀ of a rate in s⁻¹, as ν exp(−E/kT) with that functional's energy. ν is 1.4 THz, the frequency in a sine-shaped well of the limiting hop's r²SCAN height, length and mass. That leaves out the entropy and the number of equivalent hops, which can add two or more decades, and an error of 0.1 eV is 0.75 decades at 400 °C. Where the barrier is under a few kT, this law doesn't hold.", "one interstitial's passages over the highest saddle": {"100 °C": {"r²SCAN": 8.9, "PBEsol": 9.2, "RPBE": 8.0, "optB86b-vdW": 8.7}, "400 °C": {"r²SCAN": 10.3, "PBEsol": 10.5, "RPBE": 9.9, "optB86b-vdW": 10.2}, "800 °C": {"r²SCAN": 11.0, "PBEsol": 11.1, "RPBE": 10.7, "optB86b-vdW": 11.0}}}, "the lowest form, in r²SCAN": {"form": "The guest is on a site of Si, 0.05 Å from its centre. Empty or shared site: Si (3.1 Å from the guest). An atom of Si (3.2 Å from the guest) lies off the sites, 2.35 Å from an atom of Si. An atom of Si (4.4 Å from the guest) lies off the sites, 2.32 Å from an atom of Si.", "guest's nearest atoms' distances, Å": {"Ti": [2.71, 2.71, 2.74, 2.74, 2.76, 2.76], "Si": [2.94, 2.98, 2.98, 3.06, 3.17, 3.24]}, "guest's Bader charge, e": -0.77, "guest's Bader volume, Å³": 19.8, "guest's moment, μB": 0.0, "relaxation volume, Å³": 12.0, "atoms around the guest (x y z from it, Å)": "Ti 0.02 1.73 2.08; Ti 0.02 1.73 -2.08; Ti -1.51 -0.93 -2.09; Ti -1.51 -0.93 2.09; Ti 1.53 -0.96 -2.08; Ti 1.53 -0.97 2.08; Si -2.94 -0.08 0.00; Si 1.40 2.63 0.00; Si -1.46 2.60 0.00; Si -1.56 -2.64 0.00; Si 1.28 -2.90 0.00; Si 2.99 -1.25 0.00"}, "the highest saddle, in r²SCAN": {"on a hop in which": "an atom of Si moves 2.44 Å, an atom of Si moves 2.03 Å and the guest moves 1.77 Å", "guest's nearest atoms' distances, Å": {"Si": [2.35, 2.36, 2.44], "Ti": [2.63, 2.63, 2.65, 2.65, 2.93, 2.93]}, "guest's Bader charge, e": -0.69, "guest's Bader volume, Å³": 16.8, "guest's moment, μB": 0.0, "relaxation volume, Å³": 12.1, "atoms around the guest (x y z from it, Å)": "Si 2.04 -1.18 0.00; Si -2.36 -0.06 0.00; Si 0.65 2.35 0.00; Ti 0.34 -1.58 2.08; Ti 0.34 -1.58 -2.07; Ti -1.24 1.13 -2.05; Ti -1.24 1.13 2.05; Ti 1.83 1.08 -2.02; Ti 1.83 1.08 2.02; C 0.31 0.22 -3.17; C 0.31 0.22 3.17; Si 0.27 -3.37 0.00"}, "path": {"about": "Energies here are r²SCAN's with the quicker settings, over form A, which is the lowest with the final ones. These hops can be repeated without end, and each round advances the guest by 2.66 Å along [1 2 0] on average.", "forms": {"A": {"energy, eV": 0.0, "form": "The guest is on a site of Si, 0.05 Å from its centre. Empty or shared site: Si (3.1 Å from the guest). An atom of Si (3.2 Å from the guest) lies off the sites, 2.35 Å from an atom of Si. An atom of Si (4.4 Å from the guest) lies off the sites, 2.32 Å from an atom of Si."}, "B": {"energy, eV": 0.22, "form": "The guest lies off the sites, 1.75 Å from the nearest. Empty or shared sites: Si (1.7 Å from the guest), Si (1.8 Å from the guest), Si (1.8 Å from the guest). An atom of Si lies off the sites, 2.38 Å from the guest. An atom of Si lies off the sites, 2.38 Å from the guest. An atom of Si lies off the sites, 2.37 Å from the guest."}}, "hops": [{"from": "B", "to": "A", "in which": "an atom of Si moves 2.44 Å, an atom of Si moves 2.03 Å and the guest moves 1.77 Å", "top, eV": 0.25}, {"from": "A", "to": "A", "in which": "an atom of Si moves 2.52 Å, an atom of Si moves 1.97 Å, an atom of Si moves 1.97 Å, an atom of Si moves 1.54 Å and an atom of Si moves 1.54 Å", "top, eV": 0.16}, {"from": "A", "to": "B", "in which": "an atom of Si moves 2.44 Å, an atom of Si moves 2.03 Å and the guest moves 1.77 Å", "top, eV": 0.25}]}, "run_times": ["r²SCAN relaxation of the perfect supercell, in our DFT code (192 atoms): 189 s on 16 vCPUs (AMD EPYC).", "r²SCAN single points at the full cutoff, on the fine mesh with a search for lower electronic states, and on the coarse mesh, in our DFT code (192 atoms): 1,131 s on 32 vCPUs (AMD EPYC).", "single points in PBEsol, RPBE, optB86b-vdW, in our DFT code (192 atoms): 349 s on 8 vCPUs (AMD EPYC).", "relaxations of a reference crystal or molecule in each functional, in our DFT code, 10 runs (2 to 12 atoms): 4 to 217 s each on 8 vCPUs (AMD EPYC, Intel Xeon).", "a search for forms and paths with the learned potential PET-OMat-S 1.0, which only proposes structures, 2 runs (193 atoms): 2,652 to 3,683 s each on 8 vCPUs (Intel Xeon).", "a stretch of the search for the lowest path, which is many r²SCAN relaxations and elastic bands, in our DFT code (193 atoms): 1,403 s on one H100.", "r²SCAN single points at the full cutoff, on the fine mesh with a search for lower electronic states, and on the coarse mesh, in our DFT code, 6 runs (193 atoms): 49 to 57 s each on one H100.", "single points in PBEsol, RPBE, optB86b-vdW, in our DFT code (193 atoms): 46 s on one H100."]}